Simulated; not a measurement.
{"film": "amorphous In–Ga–Zn oxide (In:Ga:Zn = 1:3:6)", "defect": "one added F", "method": "Plane-wave PAW DFT in our DFT code, at the one k-point (¼, ¼, ¼) and at the film's own fixed lattice. r²SCAN found the structures, with the middle of a smooth cutoff at 330 eV in the searches and then at 540 eV. HSE06, DD-PBE0 and HISS are single points at those structures, at 510 eV. DD-PBE0 has 1/ε∞ = 0.288 of exact exchange, by the film's calculated ε∞, and HISS is a double range-separated hybrid. An even number of electrons was relaxed without spin, and then tested for a lower magnetic state in r²SCAN, but not in the hybrids. \"HSE06, relaxed\" is no single point, but has each structure converged again in HSE06. At each charge DFT relaxed starting structures about the site. Where a first round of those gave a form of the wanted sort, with an even number of electrons, a learned potential proposed more. The lowest form of that sort was taken, which needn't be the lowest in the cell. Where hops were searched, it then settled, step by step, into any lower minimum that it reaches with its charge kept, either over less than 0.2 eV or, if that minimum is no hop away, by a way no higher than its lowest hop. The film wasn't annealed about it. Only the ion F⁻ was searched, between the film's atoms or in the place of an O that it pushes out. The first starts lay within about 3.5 Å of the chosen O, and were followed wherever they relaxed to. A hop moves the defect by over 1.5 Å, or changes which anions are bonded to each other. It keeps its charge all the way, and in r²SCAN has a barrier back of at least 0.15 eV. Ways on which the charge leaves for a band weren't aimed at, and don't count. A move of under 2.5 Å counts only if the ion both loses a metal and gains one. Changing places with an O was hardly searched. A hop may only cross the void that it's in, and leaving that can take several times as much, so the lowest doesn't show how mobile it is. A hop's barrier is r²SCAN's highest saddle over the start, with no zero-point energy or correction for images. Where it has several, those within 0.1 eV of that one were tested too, and some lower ones, as where its prefactor is large. Its rate adds the waiting time over any of them that lengthens the wait by a quarter or more in some method. An untested one may still be the slowest. A rate is along that one way, and counts no time in any minimum but the start. A hop's end may fall further. A single hop may be undone, so these aren't the activation energies of diffusion. Rates are from harmonic transition-state theory with quantum modes and no thermal expansion, times Skodje and Truhlar's tunnelling factor for a parabolic barrier. A prefactor is one saddle's rate divided by exp(−barrier/kT), so it includes the zero-point energy, which the barrier leaves out. Every method's rate has r²SCAN's prefactor, in which any other mode within 15 cm⁻¹ of zero counts as 15. A hop is a site's lowest of its sort in r²SCAN, even where the defect would sooner ionise. A site has no value where none of that sort was converged, and may have none where its search suggests a lower one, so those that have one needn't be typical. Nor has it one in a method in which the hop is shallow, with a filled level at its start or a counted saddle over the conduction edge or within 0.3 eV of it. Of a site's hops that end with the same sort of bonds among anions, only the lowest counts, and none does where a lower way was left unjoined. Two sites that lead to one form and hop count once. Each quantity is over the sites that have it in all the methods shown, if there are at least four, and a method that lacks over a fifth of its sites isn't shown. Any groups are by the metals about the defect's anion at the start.", "film's_making": "The film is modelled by 8 cubic, periodic and stoichiometric cells of 154 atoms, with no surface and no hydrogen of their own. A learned potential cooled each from a melt, at 10 K/ps from 1,900 to 700 K, at no pressure. r²SCAN relaxed the cells to zero pressure, though a cube keeps a shear stress of about 1 GPa, and aged them: it put a vacancy (neutral, and +2) or a proton at each O, or a hydride beside each metal atom, relaxed, undid that and relaxed again, and kept any form that was over 0.04 eV lower with no O–O or metal–metal bond. A wider search can still find lower ones. A sputtered or ALD film isn't made so, and its structure may differ.", "known_errors": {"hops": "At 14 sites of seven such defects in two compositions, r²SCAN's search was repeated with about twice the starts and paths. Two, of F and Cl in an O's place, found lower starts and hadn't ended. Of the others' 14 lowest barriers, eight stayed within 0.05 eV, and six fell, by 3 to 23%, so a lower hop is often missed. Converged again in cells four times as large, in r²SCAN at the lower cutoff, 13 barriers moved by 0.06 eV (root mean square; 4% of their mean), and one of them by about 20%. Another, which moves 26 atoms, didn't converge there. At the same structures, 94 r²SCAN barriers, none of them O₂'s, differed in VASP by 0.05 eV (root mean square; 4% of their mean), and the oxide ion's by 9%. Against the RPA at the same structures, 131 barriers of F, Cl, N₂ and the oxide ion differed by 8% in r²SCAN, 4% in HSE06, 5% in DD-PBE0 and 14% in HISS (root mean squares, over their mean of 1.3 eV). These defects' prefactors weren't tested, and nor was the harmonic approximation."}, "lab_check": {"hops": "We know of no measured barrier or rate that is surely this defect's, so these values are unchecked."}, "density_g/cm³": 5.44, "sites": "16 in 8 cells, each an O that was chosen at random, apart from its cell's others", "sites_at_which_a_hop_was_found,_by_charge": {"−1": 16}, "the barrier of the lowest hop found at charge −1 (F moves to another place), in eV": {"sites": 14, "mean": {"r²SCAN": 0.79, "HSE06": 0.82, "DD-PBE0": 0.83, "HISS": 0.88, "HSE06, relaxed": 0.82}, "standard_deviation": {"r²SCAN": 0.46, "HSE06": 0.47, "DD-PBE0": 0.49, "HISS": 0.55, "HSE06, relaxed": 0.47}, "least": {"r²SCAN": 0.22, "HSE06": 0.18, "DD-PBE0": 0.14, "HISS": 0.0, "HSE06, relaxed": 0.18}, "most": {"r²SCAN": 1.87, "HSE06": 1.95, "DD-PBE0": 1.99, "HISS": 2.11, "HSE06, relaxed": 1.94}, "HSE06's_mean_by_the_metals": {"GaZn": "0.52 at 3 sites", "InZn2": "0.58 at 3 sites"}}, "log10 of the rate per second of the lowest hop found at charge −1 (F moves to another place), at 100 °C": {"sites": 14, "mean": {"r²SCAN": 2.4, "HSE06": 2.0, "DD-PBE0": 1.8, "HISS": 1.2, "HSE06, relaxed": 2.0}, "standard_deviation": {"r²SCAN": 6.1, "HSE06": 6.2, "DD-PBE0": 6.4, "HISS": 7.0, "HSE06, relaxed": 6.2}, "note": "At 1 of the 16 sites the hop is too fast for the theory in some method, and the mean takes its formula's rate all the same, up to kT/h."}, "log10 of the rate per second of the lowest hop found at charge −1 (F moves to another place), at 250 °C": {"sites": 14, "mean": {"r²SCAN": 5.4, "HSE06": 5.2, "DD-PBE0": 5.0, "HISS": 4.6, "HSE06, relaxed": 5.2}, "standard_deviation": {"r²SCAN": 4.3, "HSE06": 4.4, "DD-PBE0": 4.5, "HISS": 5.0, "HSE06, relaxed": 4.4}, "note": "At 1 of the 16 sites the hop is too fast for the theory in some method, and the mean takes its formula's rate all the same, up to kT/h."}, "log10 of the rate per second of the lowest hop found at charge −1 (F moves to another place), at 400 °C": {"sites": 14, "mean": {"r²SCAN": 7.1, "HSE06": 6.9, "DD-PBE0": 6.8, "HISS": 6.5, "HSE06, relaxed": 6.9}, "standard_deviation": {"r²SCAN": 3.4, "HSE06": 3.5, "DD-PBE0": 3.5, "HISS": 3.8, "HSE06, relaxed": 3.5}, "note": "At 1 of the 16 sites the hop is too fast for the theory in some method, and the mean takes its formula's rate all the same, up to kT/h."}}